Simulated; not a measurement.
{"material": "Ibam SiSe₂(010) on F-43m GaAs(110)", "family": "junctions of semiconductors and insulators", "design": {"substrate": "GaAs", "film": "SiSe2", "fit": 1}, "method": "One abrupt interface between two stoichiometric slabs in vacuum, at 0 K, with the film strained to the substrate. Indices are on the axes of each space group's standard setting. Each crystal was relaxed beforehand in r²SCAN+rVV10 in VASP. The learned potential PET-MAD ranked its faces and endings, and with D3 chose the arrangement, and but for magnetic metals and some other magnets set the film's thinning and inner displacements and each slab's far face, which DFT holds as they are. r²SCAN+rVV10 in our DFT code (PAW, 480 eV, dipole correction) relaxed up to 6 Å on each side of the interface, and the same atoms of each slab alone, for up to three pairs of endings. The values are those of the pair with the highest work of separation less the cost of its two cuts, which is the potential's less what the bare slabs gain in DFT. Band edges are those of the unstrained bulk crystals in HSE06, plus any spin–orbit shift from r²SCAN in VASP, lined up by the atoms' potentials in each slab's middle, and followed to the interface along any field there.", "check_against_measurements": {"summary": "The valence offsets were compared with published measurements on 103 pairs, whatever face was measured, and the conduction offsets on 40, many of them derived from measured gaps. They were 0.91 and 0.93 eV off (root mean square). Half of the valence offsets were within 0.38 eV, but 19 missed by over 1 eV, and the worst by 3.9 eV. Sorted afterwards, those with a face that is said to be made neutral by a partly filled plane, or with a warning of a field, did no better than predicting no change, and those with a gap of over 6 eV were about 1.2 eV off. The work and the dipole are unchecked. About a fifth of the library was added after this comparison: most of its magnets, ordered alloys and semimetals, every crystal of over 24 atoms, and those with Pr, Nd or a noble gas.", "properties": {"valence offset": {"bar": "missed, with a mean error in a change of 0.92 eV, against a bar of 0.35 and 1.76 for predicting no change", "least_change_taken_as_resolved": "0.95 eV"}, "conduction offset": {"bar": "missed, with a mean error in a change of 0.70 eV, against a bar of 0.35 and 1.42 for predicting no change", "least_change_taken_as_resolved": "0.95 eV"}}}, "known_limit": "Our DFT code often warns that a k-mesh, which is shifted off Γ, lacks the crystal's symmetry. For 107 bulk crystals with that warning, the HSE06 gaps were within 0.1 eV of VASP's. Its effect on the slabs is untested.", "warnings": ["Nothing tests how far the two crystals would react in time, or whether this interface could be grown. Other faces, endings or oxygen contents can give very different values."], "substrate": {"formula": "GaAs", "space_group": "F-43m", "lattice_lengths_A": [5.65, 5.65, 5.65], "face": "(110)", "cells_in_the_ending": 1, "outer_planes_before_relaxing": "GaAs, GaAs at 2.0 Å", "on_the_relaxed_bare_face": "each element's outermost atom lies at a depth of 0.0 Å for As and 0.7 Å for Ga", "hse06_gap_eV": 1.31, "r2scan_rvv10_gap_without_spin_orbit_coupling_eV": 1.02, "spin_orbit_coupling_included": true, "bare_ionisation_energy_eV": 5.17, "bare_electron_affinity_eV": 3.87}, "film": {"formula": "SiSe2", "space_group": "Ibam", "lattice_lengths_A": [6.008, 9.642, 5.851], "face": "(010)", "cells_in_the_ending": 1, "outer_planes_before_relaxing": "Se₂, Si₂ at 1.2 Å, Se₂ at 2.4 Å", "on_the_relaxed_bare_face": "each element's outermost atom lies at a depth of 0.0 Å for Se and 1.2 Å for Si", "note": "The lattice lengths are the unstrained crystal's, and the bare levels the strained film's.", "hse06_gap_eV": 2.66, "r2scan_rvv10_gap_without_spin_orbit_coupling_eV": 2.04, "spin_orbit_coupling_included": true, "bare_ionisation_energy_eV": 6.17, "bare_electron_affinity_eV": 3.51}, "fit": "2 cells of SiSe₂(010) on 3 of GaAs(110), with [001] along [001], in 67.7 Å² and 120 atoms; the film is strained by −0.3% and −3.4% in the plane and +2.8% along its normal", "values": {"valence_offset_eV": -1.08, "conduction_offset_eV": 0.27, "work_of_separation_J_per_m2": 0.16, "shortest_distance_across_A": 3.54, "interface_dipole_eV": -0.08, "alignment": "straddling (type I), with the lower conduction edge in GaAs and the higher valence edge in GaAs"}, "standard_errors": {}, "definitions": {"valence_offset_eV": "The film's valence edge less the substrate's.", "conduction_offset_eV": "The film's conduction edge less the substrate's.", "work_of_separation_J_per_m2": "The energy to part the interface into two relaxed slabs, with the film still strained.", "shortest_distance_across_A": "The shortest distance between an atom of the substrate and one of the film.", "interface_dipole_eV": "How far joining raises the film's levels against the substrate's, from where a common vacuum level puts them."}, "search": ["the learned potential PET-MAD, with D3's dispersion, relaxed 32 placings, and has a work of separation of 0.16 J/m² for this one", "GaAs ends, before relaxing and in one cell of its face, in GaAs, GaAs at 2.0 Å", "SiSe₂ ends, before relaxing and in one cell of its face, in Se₂, Si₂ at 1.2 Å, Se₂ at 2.4 Å"], "other_endings": [], "bonding": "shortest distance across 3.54 Å (Se–As, the film's atom first); contacts within 1.17 times their covalent radii and 0.7 Å of both atoms' shortest: none", "structure": {"cell_A": [[0.0, 5.65, 0.0], [-11.985, 0.0, 0.0], [0.0, 0.0, 57.6]], "symbols": "Ga As Ga As Ga As Ga As Ga As Ga As Ga As Ga As Ga As Ga As Ga As Ga As Ga As Ga As Ga As Ga As Ga As Ga As Ga As Ga As Ga As Ga As Ga As Ga As Ga As Ga As Ga As Ga As Ga As Ga As Ga As Ga As Ga As Ga As Ga As Ga As Se Se Si Si Se Se Se Se Si Si Se Se Se Se Si Si Se Se Se Se Si Si Se Se Se Se Si Si Se Se Se Se Si Si Se Se Se Se Si Si Se Se Se Se Si Si Se Se", "substrate_atoms": 72, "positions_from_the_learned_potential_A": [[-6.0, 2.42, 7.95], [-8.0, 1.23, 7.28], [-7.99, 0.01, 9.44], [-6.0, 4.25, 9.54], [-5.99, 2.81, 11.54], [-7.99, 1.39, 11.5], [-7.99, 0.0, 13.52], [-5.99, 4.24, 13.52], [-5.99, 2.82, 15.51], [-7.99, 1.41, 15.51], [-7.99, 0.0, 17.51], [-5.99, 4.24, 17.51], [-5.99, 2.82, 19.51], [-7.99, 1.41, 19.51], [-7.99, 0.0, 21.51], [-5.99, 4.24, 21.51], [-5.99, 2.82, 23.5], [-7.99, 1.41, 23.5], [-8.0, 5.64, 25.49], [-5.99, 4.22, 25.5], [-5.99, 2.85, 27.56], [-7.99, 1.42, 27.48], [-7.98, 5.25, 29.06], [-5.99, 4.03, 29.72], [-2.0, 2.42, 7.95], [-4.0, 1.23, 7.28], [-4.0, 0.01, 9.44], [-2.0, 4.25, 9.54], [-2.0, 2.81, 11.54], [-4.0, 1.39, 11.5], [-3.99, 0.0, 13.52], [-2.0, 4.24, 13.52], [-2.0, 2.82, 15.51], [-3.99, 1.41, 15.51], [-3.99, 0.0, 17.51], [-2.0, 4.24, 17.51], [-2.0, 2.82, 19.51], [-3.99, 1.41, 19.51], [-3.99, 0.0, 21.51], [-2.0, 4.24, 21.51], [-2.0, 2.82, 23.5], [-3.99, 1.41, 23.5], [-3.99, 5.63, 25.48], [-1.99, 4.21, 25.52], [-2.01, 2.84, 27.58], [-4.0, 1.42, 27.48], [-4.01, 5.25, 29.06], [-2.01, 4.05, 29.73], [-9.99, 2.42, 7.95], [-0.01, 1.23, 7.28], [-0.0, 0.01, 9.44], [-9.99, 4.25, 9.54], [-9.99, 2.81, 11.54], [-0.0, 1.39, 11.5], [-11.98, 0.0, 13.52], [-9.99, 4.24, 13.52], [-9.99, 2.82, 15.51], [0.0, 1.41, 15.51], [0.0, 0.0, 17.51], [-9.99, 4.24, 17.51], [-9.99, 2.82, 19.51], [-11.98, 1.41, 19.51], [-11.98, 0.0, 21.51], [-9.99, 4.24, 21.51], [-9.99, 2.82, 23.5], [0.0, 1.41, 23.5], [-11.98, 5.64, 25.5], [-9.99, 4.21, 25.53], [-9.99, 2.85, 27.61], [-0.0, 1.42, 27.51], [-11.98, 5.25, 29.1], [-9.98, 4.07, 29.76], [-6.85, 1.81, 50.31], [-9.39, 4.64, 50.32], [-8.12, 0.4, 49.07], [-8.12, 3.22, 49.07], [-9.4, 1.81, 47.84], [-6.84, 4.63, 47.84], [-9.84, 4.65, 45.34], [-6.4, 1.8, 45.35], [-11.12, 3.23, 44.12], [-11.12, 0.4, 44.1], [-6.4, 4.63, 42.87], [-9.84, 1.83, 42.87], [-6.84, 1.83, 40.39], [-9.4, 4.63, 40.39], [-8.12, 0.4, 39.16], [-8.12, 3.23, 39.14], [-9.4, 1.8, 37.92], [-6.84, 4.65, 37.91], [-9.85, 4.51, 35.36], [-6.38, 1.94, 35.53], [-11.17, 3.11, 34.15], [-11.16, 0.28, 34.18], [-6.61, 4.77, 33.12], [-9.99, 1.68, 32.83], [-0.86, 1.81, 50.31], [-3.39, 4.64, 50.32], [-2.13, 0.4, 49.07], [-2.13, 3.22, 49.07], [-3.4, 1.81, 47.84], [-0.85, 4.63, 47.84], [-3.85, 4.65, 45.34], [-0.41, 1.8, 45.35], [-5.12, 3.23, 44.12], [-5.12, 0.4, 44.1], [-0.41, 4.63, 42.87], [-3.85, 1.83, 42.87], [-0.85, 1.83, 40.39], [-3.4, 4.63, 40.39], [-2.13, 0.4, 39.16], [-2.13, 3.23, 39.14], [-3.41, 1.8, 37.92], [-0.85, 4.65, 37.91], [-3.82, 4.74, 35.31], [-0.41, 1.71, 35.44], [-5.21, 3.35, 34.19], [-5.21, 0.52, 34.21], [-0.51, 4.53, 32.99], [-4.07, 1.92, 32.83]], "relaxed_positions_A": [[-6.0, 2.42, 7.95], [-8.0, 1.23, 7.28], [-7.99, 0.01, 9.44], [-6.0, 4.25, 9.54], [-5.99, 2.81, 11.54], [-7.99, 1.39, 11.5], [-7.99, 0.0, 13.52], [-5.99, 4.24, 13.52], [-5.99, 2.82, 15.51], [-7.99, 1.41, 15.51], [-7.99, 0.0, 17.51], [-5.99, 4.24, 17.51], [-5.99, 2.82, 19.51], [-7.99, 1.41, 19.51], [-7.99, 0.0, 21.51], [-5.99, 4.24, 21.51], [-5.99, 2.82, 23.5], [-7.99, 1.41, 23.5], [-8.0, 5.64, 25.48], [-6.0, 4.22, 25.51], [-5.99, 2.85, 27.55], [-7.99, 1.43, 27.48], [-7.98, 5.25, 29.06], [-6.0, 4.03, 29.71], [-2.0, 2.42, 7.95], [-4.0, 1.23, 7.28], [-4.0, 0.01, 9.44], [-2.0, 4.25, 9.54], [-2.0, 2.81, 11.54], [-4.0, 1.39, 11.5], [-3.99, 0.0, 13.52], [-2.0, 4.24, 13.52], [-2.0, 2.82, 15.51], [-3.99, 1.41, 15.51], [-3.99, 0.0, 17.51], [-2.0, 4.24, 17.51], [-2.0, 2.82, 19.51], [-3.99, 1.41, 19.51], [-3.99, 0.0, 21.51], [-2.0, 4.24, 21.51], [-2.0, 2.82, 23.5], [-3.99, 1.41, 23.5], [-3.99, 5.63, 25.48], [-1.99, 4.22, 25.52], [-2.01, 2.84, 27.58], [-4.0, 1.42, 27.48], [-4.01, 5.24, 29.06], [-2.02, 4.05, 29.73], [-9.99, 2.42, 7.95], [-0.01, 1.23, 7.28], [-0.0, 0.01, 9.44], [-9.99, 4.25, 9.54], [-9.99, 2.81, 11.54], [-0.0, 1.39, 11.5], [-11.98, 0.0, 13.52], [-9.99, 4.24, 13.52], [-9.99, 2.82, 15.51], [0.0, 1.41, 15.51], [0.0, 0.0, 17.51], [-9.99, 4.24, 17.51], [-9.99, 2.82, 19.51], [-11.98, 1.41, 19.51], [-11.98, 0.0, 21.51], [-9.99, 4.24, 21.51], [-9.99, 2.82, 23.5], [0.0, 1.41, 23.5], [-11.98, 5.64, 25.49], [-9.99, 4.21, 25.53], [-9.99, 2.85, 27.6], [-0.0, 1.42, 27.51], [-11.99, 5.25, 29.1], [-9.98, 4.08, 29.76], [-6.85, 1.82, 50.26], [-9.39, 4.64, 50.27], [-8.12, 0.4, 49.02], [-8.12, 3.23, 49.02], [-9.4, 1.81, 47.79], [-6.84, 4.64, 47.79], [-9.84, 4.66, 45.3], [-6.4, 1.81, 45.3], [-11.12, 3.23, 44.07], [-11.12, 0.41, 44.05], [-6.41, 4.63, 42.82], [-9.84, 1.83, 42.82], [-6.85, 1.83, 40.34], [-9.4, 4.63, 40.34], [-8.12, 0.41, 39.11], [-8.12, 3.23, 39.09], [-9.4, 1.81, 37.87], [-6.84, 4.66, 37.87], [-9.84, 4.52, 35.37], [-6.4, 1.94, 35.52], [-11.16, 3.13, 34.15], [-11.16, 0.3, 34.18], [-6.61, 4.77, 33.12], [-9.98, 1.7, 32.84], [-0.86, 1.82, 50.26], [-3.4, 4.64, 50.27], [-2.13, 0.4, 49.02], [-2.13, 3.23, 49.02], [-3.41, 1.81, 47.79], [-0.85, 4.64, 47.79], [-3.85, 4.66, 45.3], [-0.41, 1.81, 45.3], [-5.13, 3.23, 44.07], [-5.13, 0.41, 44.05], [-0.41, 4.63, 42.82], [-3.85, 1.83, 42.82], [-0.86, 1.83, 40.34], [-3.41, 4.63, 40.34], [-2.13, 0.41, 39.11], [-2.13, 3.23, 39.09], [-3.41, 1.81, 37.87], [-0.85, 4.66, 37.87], [-3.82, 4.74, 35.32], [-0.42, 1.72, 35.43], [-5.21, 3.34, 34.18], [-5.21, 0.52, 34.21], [-0.5, 4.55, 32.98], [-4.06, 1.92, 32.83]], "largest_force_eV_per_A": 0.013}, "run_times": ["structure search with the learned potential PET-MAD and D3 (120 atoms): 143 s on 16 vCPUs (Intel Xeon).", "r²SCAN+rVV10 potentials and edges of a bulk crystal in our DFT code, 2 runs (2 to 6 atoms): 6 to 9 s each on 16 vCPUs (AMD EPYC, Intel Xeon).", "HSE06 band edges of a bulk crystal in our DFT code, 2 runs (2 to 6 atoms): 11 s each on 16 vCPUs (AMD EPYC, Intel Xeon).", "r²SCAN+rVV10 relaxation of a slab in our DFT code, 3 runs (48 to 120 atoms): 45 to 265 s each on 16 vCPUs (AMD EPYC).", "r²SCAN+rVV10 single point of a slab in our DFT code, 3 runs (48 to 120 atoms): 24 to 186 s each on 16 vCPUs (AMD EPYC)."]}